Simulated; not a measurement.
{"what": "One F atom of 25 eV hits bare Mo(110), along the normal, as an ion from a plasma would", "aimed_at": "a point 0.1 Å from the highest Mo atom", "series": "Other records change one of the energy, the projectile, the angle, the aim and the surface.", "method": "Born–Oppenheimer dynamics on r²SCAN forces from plane-wave PAW DFT in VASP, at a cutoff of 400 eV, with the PAW files Mo_sv_GW and F_GW_new, the Γ point, Gaussian smearing of 0.2 eV and no dipole correction. Our script moved the atoms by velocity Verlet, with a varying time step. The slab was relaxed in r²SCAN, to forces of 0.03 eV/Å, and starts at rest, with no thermal or zero-point motion. The F arrives as a neutral atom with 25 eV far from the surface, and stands for an ion that has been neutralised on its way in. It starts 1.0 Å beyond a bond's length, without spin, which the metal would soon quench, and at the speed that gives the total energy of the spin-polarised atom far away. The atoms at the slab's back are on weak springs, with friction and a mass of at least 16 daltons, so that they take up the shock as a deep solid would. Atoms over 5.4 Å to the side of the first contact have a weaker friction, which takes up what would have spread sideways, unless the projectile has touched them or they're off their sites. Spin-polarised states are tried as atoms come loose, but only for H and for those with two or more unpaired electrons when free, and not always for fast ones, which can be taken out from 1 Å beyond a bond's length. If a trial's state is lower, and the atom or group that gains the moment is loose, that gets the difference back as motion, having been pulled back by too high a state. Otherwise the difference is lost. Whatever comes clear of the slab is taken out of the cell, and its energy is corrected for the rest of its way by calculating it and the slab apart. The run ends 60 fs after the last atom had 1 eV or was on its way out, or at a limit of time or steps. It goes on for up to 510 fs after the hardest collision while a halogen, or a projectile heavier than He, is driven in and most of the energy is potential, since it may then rebound. If a bond has changed, an atom other than H is over 2 Å from its place, or the slab has gained or lost an atom, it's then relaxed with its back held, which is a sudden quench.", "surface": "The slab was cut from the bulk crystal, with 5 atomic layers. The lowest 2 are held at the bulk's places. For this impact it was repeated sideways, to 2.17 times the area. The cell is Mo₁₃₀, over 182 Å², and 8.8 Å thick. Here only 26 atoms count as its back, and the rest are free.", "known_errors": "This is one trajectory, and no yield or mean. The first collision changes smoothly with the aim and the energy, but what leaves and what damage stays can change wholly with a shift of a few tenths of an Å, as a real surface's vibrations would bring. The surface is undamaged, where one under a plasma is soon disordered. The electrons stay in their ground state, so an ion's neutralisation energy and any heating of the electrons are left out. The usual cells' sizes and frictions were tested with the learned potential NEP89 and a ZBL repulsion, on 780 impacts of Ar at 25 to 75 eV on 13 surfaces, against cells of about 800 to 1,500 atoms, which for the amorphous ones were wider but no deeper. The projectile's fate was the same in 97%, and the energy that it kept differed by a mean 0.4% of the impact's. Where either cell lost an atom off its top, both lost as many in about 70%. The counts of broken bonds differed by 28% of their mean. This sort of impact hasn't been checked against measurements.", "depths": "Depths count down from the host's top, which is the highest atom of its own elements in the slab at rest, outside any loose molecule, and are negative above that. Bonds are judged by distance.", "first_atoms_near_the_line_of_flight_in_r²SCAN": [{"atom": "Mo", "depth_Å": 0.0, "off_the_line_by_Å": 0.1, "bonded_to": "10 Mo", "its_shortest_bond_Å": 2.64, "Bader_charge_e": -0.06}, {"atom": "Mo", "depth_Å": 2.12, "off_the_line_by_Å": 1.47, "bonded_to": "14 Mo", "its_shortest_bond_Å": 2.64, "Bader_charge_e": 0.06}, {"atom": "Mo", "depth_Å": 2.12, "off_the_line_by_Å": 1.67, "bonded_to": "14 Mo", "its_shortest_bond_Å": 2.64, "Bader_charge_e": 0.06}, {"atom": "Mo", "depth_Å": 4.37, "off_the_line_by_Å": 0.1, "bonded_to": "14 Mo", "its_shortest_bond_Å": 2.72, "Bader_charge_e": 0.02}], "outcome_in_r²SCAN": "The F is reflected, and keeps 11.69 eV (46.8% of its energy). Nothing else leaves within 294 fs. No bond is left broken or new.", "the_trajectory_in_r²SCAN": {"fs": 294, "steps": 98, "the_projectile's_greatest_depth_Å": -1.13, "its_closest_approaches_Å": {"Mo": 1.16}, "what_came_clear": [{"what": "F", "through": "the top", "clear_after_fs": 26, "kinetic_energy_far_away_eV": 11.69, "degrees_from_the_normal": 14, "turned_by_degrees": 166, "cost_of_the_rest_of_its_way_when_taken_out_eV": 2.5}], "greatest_kinetic_energy_of_one_of_the_slab's_atoms_eV": {"Mo": {"in_the_trajectory": 13.35, "from_a_head-on_collision_of_two_free_atoms": 13.8}}, "where_the_energy_is_at_the_end_eV": {"the_motion_of_all_that_left": 11.69, "the_motion_of_all_that_stayed": 4.04, "potential_energy": 6.29, "taken_up_by_friction": 3.16, "lost_by_the_total's_error": -0.2}, "some_steps": {"columns": ["fs", "the projectile's depth, Å", "its kinetic energy, eV", "its nearest atom, Å", "the slab's kinetic energy, eV", "the potential energy, eV"], "rows": [[0.5, -3.06, 27.26, "Mo 3.06", 0.0, -2.26], [4.3, -2.43, 28.66, "Mo 2.43", 0.0, -3.69], [7.9, -1.8, 29.24, "Mo 1.79", 0.01, -4.35], [12.8, -1.14, 1.92, "Mo 1.16", 2.43, 20.87], [19.7, -1.72, 15.48, "Mo 2.07", 13.21, -3.68], [24.8, -2.33, 14.48, "Mo 2.95", 11.38, -0.79], [65.0, null, null, null, 5.32, 8.05], [275.5, null, null, null, 4.71, 5.91]]}}, "the_hardest_collision": {"about": "The step with the greatest force on the projectile, before anything had left. Its potential energy counts from the slab at rest and the projectile far away, and is a single point in each method on r²SCAN's structures. ", "fs": 12.8, "depth_Å": -1.14, "nearest_atom": "Mo", "distance_Å": 1.16, "r²SCAN_force_eV_per_Å": 122.3, "the_projectile's_kinetic_energy_eV": 1.92, "potential_energy_eV": {"r²SCAN": 20.87, "r²SCAN+rVV10": 20.77, "PBEsol": 20.06, "RPBE": 21.49}, "the_methods'_spread": "1.43 eV, which is 6% of the impact's energy"}, "starting_structure": {"about": "36 atoms at and beneath the first contact, relaxed in r²SCAN. All places are in Cartesian Å, with x and y from the aim, and z from the host's top. The line of flight crosses x = y = 0 at z = 0.00.", "cell": [[8.532, -10.725, 0.0], [13.745, 4.022, 0.0], [0.0, 0.0, 22.8]], "atoms": ["Mo -0.09 -0.03 0.00", "Mo 2.28 -1.37 0.00", "Mo 0.38 2.65 0.00", "Mo -0.57 -2.71 0.00", "Mo -2.46 1.31 0.00", "Mo 2.75 1.31 0.00", "Mo -2.94 -1.37 0.00", "Mo 1.80 -4.06 0.00", "Mo -1.99 3.99 0.00", "Mo 5.12 -0.03 0.00", "Mo 3.22 3.99 0.00", "Mo -3.41 -4.06 0.00", "Mo -5.31 -0.03 0.00", "Mo 4.65 -2.72 0.00", "Mo 0.85 5.33 0.00", "Mo 1.33 0.64 -2.12", "Mo -1.52 -0.70 -2.12", "Mo 0.85 -2.04 -2.12", "Mo -1.04 1.98 -2.12", "Mo 3.70 -0.70 -2.12", "Mo 1.80 3.32 -2.12", "Mo -1.99 -3.39 -2.12", "Mo -3.89 0.64 -2.12", "Mo 4.17 1.98 -2.12", "Mo 3.22 -3.39 -2.12", "Mo -0.57 4.66 -2.12", "Mo 0.38 -4.73 -2.12", "Mo -3.41 3.32 -2.12", "Mo -4.36 -2.04 -2.12", "Mo -0.09 -0.03 -4.37", "Mo 2.28 -1.37 -4.37", "Mo 0.38 2.65 -4.37", "Mo -0.57 -2.71 -4.37", "Mo -2.46 1.31 -4.37", "Mo 2.75 1.31 -4.37", "Mo -2.94 -1.37 -4.37"]}, "run_times": ["r²SCAN relaxation in VASP, 2 runs (130 atoms): 4,029 to 4,378 s each on 32 vCPUs (AMD EPYC).", "single points of a free atom or molecule in VASP, in several spin states (r²SCAN) (1 atoms): 80 s on 16 vCPUs (AMD EPYC).", "a leg of a r²SCAN trajectory in VASP, 2 runs (131 atoms): 9,355 to 12,122 s each on 32 vCPUs (AMD EPYC).", "single points in VASP (r²SCAN, r²SCAN+rVV10, PBEsol, RPBE), 2 runs (130 to 131 atoms): 1,618 to 2,795 s each on 32 vCPUs (AMD EPYC).", "single points of a free atom or molecule in VASP, in several spin states (r²SCAN, r²SCAN+rVV10, PBEsol, RPBE) (1 atoms): 267 s on 16 vCPUs (AMD EPYC).", "r²SCAN single point in VASP, with Bader's charges by critic2 (130 atoms): 1,314 s on 32 vCPUs (AMD EPYC)."]}